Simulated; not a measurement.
{"formula": "Ta6O13(TeO3)2", "space_group": "P6_3/m", "property": "orbital make-up of the electronic states", "method": {"name": "r²SCAN+rVV10, with Löwdin's projections of the states", "program": "our DFT code", "known_error": "In our tests on 61 crystals, our DFT code and VASP agreed within 0.05 eV on a centre and 1 point on a share nine times in ten, but another choice of orbitals often changes a share by 10 to 60% of itself, and typically moves a centre by 0.1 eV, or by 0.3 for an early metal's d and 0.7 for a metal's p."}, "notes": ["Our DFT code projects the states on free atoms' orbitals, made orthogonal by Löwdin's method, and our own script averages over energy, so counts and shares are approximate.", "A shell's centre is the mean energy of the middle 80% of its filled states, over all its element's atoms, and its marks are the means around their 10% and 90% points. Its count includes its share of the bonds, so a formally empty shell has one too.", "What a shell has below the lowest energy that is counted, as in the 2s bands of N, O and F, is left out, so its count can be short.", "Energies are from the valence-band top, and states are counted down to −12 eV, or −17 for Te 5s. A shell may have gaps between its marks, so its centre is a mean and needn't be a level. Weight in a distant band can pull a mark far out, and the centre too.", "The shares of the highest filled and the lowest empty state are means over any states that are degenerate with them. Those within 0.3 eV can differ, since a flatter band nearby can outweigh that state.", "The rest of the states lies in shells that aren't named, such as most elements' outer s, or in no orbital, as between the atoms. Most metals' empty p shells aren't projected on, so their neighbours' counts and shares take in part of that weight.", "These states are calculated without spin–orbit coupling, which would split Ta 5d and Te 5p.", "The remaining notes are on the crystal's structure and ground state.", "In a wide-gap oxide of Ti, V, Nb, Ta, Mo or W, the gap in r²SCAN+rVV10 is typically 0 to 15% below the measured edge of absorption, by our tests."], "values": {"filled_shells": {"Ta 5d": {"electrons_per_atom": 2.3, "centre_eV": -3.96, "lower_mark_eV": -5.9, "upper_mark_eV": -1.7}, "Te 5s": {"electrons_per_atom": 1.4, "centre_eV": -7.47, "lower_mark_eV": -10.1, "upper_mark_eV": -0.2}, "Te 5p": {"electrons_per_atom": 1.8, "centre_eV": -4.28, "lower_mark_eV": -5.9, "upper_mark_eV": -0.8}, "O 2p": {"electrons_per_atom": 4.9, "centre_eV": -2.64, "lower_mark_eV": -5.5, "upper_mark_eV": -0.6}}, "shares_within_0.3_eV_of_the_valence_band_top_percent": {"O 2p": 80, "Te 5s": 9, "Te 5p": 6, "Ta 5d": 2, "the rest": 2}, "shares_within_0.3_eV_of_the_conduction_band_bottom_percent": {"Ta 5d": 85, "O 2p": 8, "Te 5p": 5, "the rest": 3}, "shares_of_the_highest_filled_state_percent": {"O 2p": 75, "Te 5s": 15, "Te 5p": 5, "the rest": 4}, "shares_of_the_lowest_empty_state_percent": {"Ta 5d": 86, "Te 5p": 6, "O 2p": 6, "the rest": 3}}, "structure": {"cell": {"a": 6.228, "c": 20.575}, "sites": [["Ta", "12i", 0.0015, 0.3615, 0.1588], ["Te", "4f", "1/3", "2/3", 0.5123], ["O", "4f", "1/3", "2/3", 0.1384], ["O", "4f", "1/3", "2/3", 0.6672], ["O", "6h", 0.036, 0.415, 0.25], ["O", "12i", 0.0007, 0.7536, 0.1567], ["O", "12i", 0.057, 0.6324, 0.561]], "relaxed_in": "r²SCAN+rVV10", "starting_structure": "a guess, made by putting other elements into another crystal's structure, and relaxing or resizing it with learned potentials"}, "ground_state": {"method": "r²SCAN+rVV10", "program": "our DFT code", "energy_above_hull_meV_per_atom": 0, "magnetic_order": "none"}, "run_times": {"this_property": ["Our DFT code, r²SCAN+rVV10 single point with density of states (54 atoms, 75 k-points, 363-point k-mesh for the density of states): 58 s on 16 vCPUs (AMD EPYC)."]}}